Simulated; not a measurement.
{"capacitor": "A film of polar (Pca2₁) Hf₀.₅Zr₀.₅O₂ (001), 8 cation planes thick, at the polar bulk's lattice, between O-ended IrO₂(100) electrodes, polarised upwards, with one O vacancy in the outermost layer at the bottom face", "model": "It's a periodic stack at 0 K, which starts as one domain with abrupt, coherent interfaces, though the search may move their outermost anions. One slab of the electrode joins the film's top to the next image's bottom, which shorts the capacitor. The cell's area is 79.2 Å², each plane has 6 of the film's cations, and the electrodes are strained onto it. The alloy is one ordered arrangement, with the same composition in every layer, so its gap can differ from a random alloy's. Unless a change is named, the film starts stoichiometric, with each face ending in half of a plane of O, one for each outermost cation. Polarisation is counted from the cubic fluorite's, with every O kept between its two planes of cations.", "method": "Plane-wave PAW DFT in VASP 6.6.1 at 520 eV, with 2 irreducible k-points, Gaussian smearing of 0.15 eV and no spin. For each face the learned potential PET-MAD proposed structures, from a basin-hopping search of the registry and the outermost atoms' places, at one orientation of the electrode. Where it found several low ones, they were ranked by three DFT steps each, in a film of 6 cation planes whose middle was held as in the bulk. The whole stack's atoms and its third cell vector were then relaxed in r²SCAN+rVV10, with PET-MAD proposing the steps. Every other method is a single point on that structure. In that relaxed stack PET-MAD tried 18 anions to take. After three DFT steps its best starts had 0.31 eV, 0.89 eV (from the unrelaxed site), 0.00 eV, 0.36 eV, 0.16 eV (from the unrelaxed site) and 0.40 eV over the one that was relaxed in r²SCAN+rVV10, as a neutral cell. We tried no start in which one of the electrode's own O refills the site. That could be far lower, so the vacancy may be only metastable. The defect repeats every 79 Å² (1.3×10¹⁴ cm⁻²), with its nearest image 5.2 Å away. A defect can trade electrons with the electrodes, and a charged one is then a sheet of charge, which can cost more than a dilute one would. The O goes to O₂ at 0 K, with no zero-point energy or correction of the molecule's binding. Where atoms took each other's sites, the defect is given where it ended. The emptied site is carried with the cation planes beside it. The bands' shifts are those of the electrostatic potential at the cations. A barrier is the distance from the Fermi level to the film's band edge, extrapolated to its outermost cations along the straight line of the electrostatic potential at its middle's atoms, whose slope is the field. In a polar (001) fluorite that line is fitted with a tail from each face, which falls to 31% a plane, so its field is the one that the middle would have without the faces' distortions. r²SCAN+rVV10's edges are those of a crystal that repeats the film's middle, on a Γ-centred mesh and without spin–orbit coupling. A layer's offset is null where it lacks a fifth or more of the bulk's anions. The outermost layer has the O on both sides of the outermost cations.", "known_errors": "These energies have no measured values to be checked against. Faces of nearly the same energy can have very different barriers, and the search can miss a lower one. Between HfO₂, Hf₀.₅Zr₀.₅O₂ and ZrO₂ on one electrode, beyond the usual shift between those films, 30% of the barriers differed by over 0.25 eV (14% of their mean), and the worst by 2.5 eV, which can reverse the change on switching. So such a difference may come from the face that was found, and not from the film or electrode.", "numerical_checks": "The relaxation took 7 DFT points, and left a largest force of 0.010 eV/Å. A single point with spin, repeated with a tighter tolerance as it hadn't settled, ended with moments of up to 0.32 µB, on Ir, and an energy 0.061 eV a cell lower.", "doubts": ["Some of these results are doubtful; see the notes after them."], "the_film's_bulk": {"lattice": "stress-free", "atoms_in_its_cell": 12, "that_cell's_r²SCAN+rVV10_edges_A": [5.245, 5.035, 5.057], "angles_deg": [90.0, 90.0, 90.0], "gaps_eV": {"r²SCAN+rVV10": 4.59, "PBEsol": 4.03, "LDA": 3.97, "RPBE": 4.14, "TASK": 5.33, "HSE06": 5.75}, "the_polar_phase's_r²SCAN+rVV10_polarisation_across_the_film_uC_per_cm2": 54.7, "its_PBEsol_optical_permittivity": 5.22}, "the_electrodes": {"crystal": "rutile IrO₂", "face": "O-ended IrO₂(100)", "r²SCAN+rVV10_bulk_a_b_c_A": [4.493, 4.493, 3.176], "principal_strains_to_fit_the_film_percent": [-2.9, -4.7], "atomic_planes": 15, "atoms_in_its_first_plane": {"O": 6}}, "energy_to_make_it_eV": {"r²SCAN+rVV10": 2.28, "PBEsol": 2.47, "LDA": 2.95, "RPBE": 1.8, "the_methods_agree_in_sign": "yes", "PBEsol_on_a_finer_k-mesh": 2.48, "r²SCAN+rVV10_with_spin": 2.35}, "without_the_defect": {"outcome": "It stays polar, with 58% of the bulk's polarisation across its middle, though at a face it became distorted.", "r²SCAN+rVV10_barriers_at_the_bottom_and_top_eV": {"for_electrons": [3.6, 1.8], "for_holes": [0.99, 2.79]}, "r²SCAN+rVV10_upward_field_MV_per_cm": -10.2}, "r²SCAN+rVV10_surroundings": {"the_emptied_site": {"height_above_the_bottom_cation_plane_A": 1.03, "its_nearest_atoms_before_A": "Hf 2.07; Hf 2.11; Zr 2.16; O 2.59; O 2.59; O 2.62; O 2.68; O 2.69", "and_after_A": "O 1.78; O 2.07; Hf 2.08; Hf 2.11; O 2.12; O 2.37; O 2.47; Zr 2.62"}, "electrons_that_the_electrode's_own_atoms_gain_at_the_bottom_and_top_by_Bader": [0.72, 0.13], "cation_planes_from_the_bottom": {"height_A": [0.0, 2.58, 5.15, 7.7, 10.24, 12.78, 15.34, 17.79], "cations'_offset_above_their_layer's_anions_A": [null, 0.12, 0.19, 0.2, 0.21, 0.2, 0.19, null], "that_offset_in_the_bulk_A": [0.29, 0.29, 0.29, 0.29, 0.29, 0.29, 0.29, 0.29], "states_at_the_Fermi_level_per_eV_and_cation": [0.05, 0.0019, 0.0002, 1.6e-05, 1.4e-05, 0.00016, 0.0028, 0.048], "cations'_mean_Bader_charge_e": [2.64, 2.67, 2.67, 2.67, 2.67, 2.67, 2.66, 2.62], "that_offset_without_the_defect_A": [null, 0.09, 0.18, 0.18, 0.18, 0.18, 0.17, null], "the_defect's_shift_of_the_bands_against_the_Fermi_level_eV": [-0.26, -0.47, -0.41, -0.28, -0.24, -0.19, -0.13, -0.08]}}, "r²SCAN+rVV10_structure": {"formula": "O155Hf24Zr24Ir30", "cell_A": [[5.245, 0.0, 0.0], [0.005, 15.105, 0.0], [2.037, 3.212, 32.44]], "only_these_atoms_are_printed": "those within 4.5 Å of the defect", "the_emptied_site_x_y_z_A": [1.0, 11.41, 1.03], "atoms_x_y_z_A": "Ir 0.91 10.94 -2.60; O 0.98 9.10 -1.80; O 4.45 11.68 -1.68; O 3.20 14.35 -1.34; O 0.58 13.99 -1.21; O 3.66 9.14 -1.02; O 1.58 11.32 -0.64; Hf 5.01 0.34 -0.19; Zr 2.99 12.63 -0.14; Hf 0.10 9.88 -0.11; O 1.77 9.07 1.05; O 4.18 11.27 1.06; O 4.36 13.89 1.19; O 4.45 8.65 1.36; O 1.80 13.34 1.36; Hf 0.12 12.57 2.52; Zr 2.78 14.87 2.53; Zr 2.98 9.86 2.58; Hf 0.26 7.31 2.64; O 1.85 11.39 3.24; O 4.53 10.95 3.56; O 3.82 13.48 3.75; O 1.25 8.75 3.80; O 1.16 13.79 3.85; Zr 2.53 12.38 5.05"}, "notes_on_the_results": {"doubts": ["Atoms near the defect ended up to 1.2 Å from their sites, so the energy includes their moving, and it may be spread over several sites.", "Atoms of the film over 6 Å from the defect moved by up to 0.6 Å, so the energy includes a change in the film itself.", "At one face or both, the electrode's atoms moved by a median of up to 0.6 Å against the film, so the energy includes its sliding or rearranging."]}, "run_times": ["r²SCAN+rVV10 relaxation of the film's bulk crystal in VASP (12 atoms): 974 s on 32 vCPUs (AMD EPYC).", "r²SCAN+rVV10, PBEsol, LDA, RPBE, TASK band edges of the film's bulk crystal in VASP (12 atoms): 110 s on 32 vCPUs (AMD EPYC).", "HSE06 band edges of the film's bulk crystal in VASP (12 atoms): 2,856 s on 32 vCPUs (AMD EPYC).", "r²SCAN+rVV10 Berry phases and PBEsol optical permittivity of the film's bulk crystal in VASP (12 atoms): 1,084 s on 32 vCPUs (AMD EPYC).", "r²SCAN+rVV10 relaxation of an electrode's bulk crystal in VASP (6 atoms): 997 s on 16 vCPUs (AMD EPYC).", "r²SCAN+rVV10 relaxation and single points of a molecule in VASP (2 atoms): 313 s on 16 vCPUs (AMD EPYC).", "search for an interface's structure with the learned potential PET-MAD, 2 runs (162 atoms): 953 to 1,200 s each on 32 vCPUs (AMD EPYC).", "first relaxation of a capacitor with the learned potential PET-MAD, 8 runs (198 to 234 atoms): 18 to 46 s each on 8 vCPUs (AMD EPYC).", "r²SCAN+rVV10 relaxation of a capacitor in VASP, with steps from PET-MAD, 16 runs (198 to 234 atoms): 1,757 to 6,908 s each on 32 vCPUs (AMD EPYC, Intel Xeon).", "search for a defect's site with the learned potential PET-MAD, 3 runs (234 atoms): 162 to 198 s each on 32 vCPUs (AMD EPYC, Intel Xeon).", "r²SCAN+rVV10 single point of a capacitor in VASP, with Bader charges by critic2, 2 runs (233 to 234 atoms): 1,632 to 2,689 s each on 32 vCPUs (AMD EPYC).", "PBEsol, LDA, RPBE single points of a capacitor in VASP, 2 runs (233 to 234 atoms): 1,470 to 1,517 s each on 32 vCPUs (AMD EPYC, Intel Xeon).", "PBEsol single point of a capacitor in VASP, 2 runs (233 to 234 atoms): 2,543 to 2,792 s each on 32 vCPUs (AMD EPYC).", "r²SCAN+rVV10 single point of a capacitor with spin in VASP, 2 runs (233 to 234 atoms): 2,329 to 3,053 s each on 32 vCPUs (AMD EPYC).", "tighter r²SCAN+rVV10 single point of a capacitor with spin in VASP, 2 runs (233 to 234 atoms): 5,919 to 7,747 s each on 32 vCPUs (AMD EPYC).", "TASK single point of a capacitor in VASP (234 atoms): 2,068 s on 32 vCPUs (AMD EPYC).", "r²SCAN+rVV10 band edges and Berry phase of a crystal that repeats the film's middle in VASP (12 atoms): 101 s on 32 vCPUs (AMD EPYC)."]}